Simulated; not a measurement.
{"formula": "Y2IrPd3Ge4", "space_group": "P4mm", "property": "plasma frequency and Fermi velocity", "method": {"name": "r²SCAN", "program": "The DFT code and BoltzTraP2 26.3.1", "known_error": "In our tests on 28 metals, its plasma frequencies missed the measured ones by 13% in the median and were mostly too high, most of all in the magnets Fe and FeSn, at 1.7 and 2.6 times the measured."}, "notes": ["BoltzTraP2 interpolated the bands from 1792 irreducible k-points. The sums over the Fermi surface are at 300 K, without spin–orbit coupling. The plasma frequency is Drude's, unscreened. All electrons are taken to have one mean free path λ, which isn't calculated. Correlations that make electrons heavier are left out."], "structure": {"cell": {"a": 4.253, "c": 10.063}, "sites": [["Y", "1a", 0, 0, 0], ["Y", "1b", 0.5, 0.5, 0.5111], ["Ir", "1a", 0, 0, 0.6327], ["Pd", "1b", 0.5, 0.5, 0.8846], ["Pd", "2c", 0.5, 0, 0.2579], ["Ge", "1a", 0, 0, 0.3944], ["Ge", "1b", 0.5, 0.5, 0.1255], ["Ge", "2c", 0.5, 0, 0.7556]], "relaxed_in": "r²SCAN", "starting_structure": "a guess, made by putting other elements into another crystal's structure, and relaxing or resizing it with learned potentials"}, "values": {"plasma_frequency_eV": 4.45, "rms_fermi_velocity_1e5_m_per_s": 5.49, "resistivity_times_mean_free_path_1e-16_ohm_m2": 14.2, "lowest_plasma_frequency_eV": 2.64, "highest_plasma_frequency_eV": 5.12, "resistivity_times_mean_free_path_along_best_axis_1e-16_ohm_m2": 10.8, "resistivity_times_mean_free_path_along_worst_axis_1e-16_ohm_m2": 39.5}, "ground_state": {"method": "r²SCAN", "program": "dft", "energy_above_hull_meV_per_atom": 29, "magnetic_order": "none"}, "notes_on_the_results": {"notes": ["The plasma frequency is 5.12 eV in the ab plane and 2.64 along c, with a root mean square of 4.45. On their own k-mesh, these sums have 0.46 states per eV and atom at the Fermi level.", "The resistivity times λ is 10.8 × 10⁻¹⁶ Ω m² in the ab plane and 39.5 along c, with a harmonic mean of 14.2."]}, "run_times": {"this_property": ["r²SCAN single point with band energies (10 atoms, 256 k-points, bands at 50 k-points): 27 s on 4 vCPUs (AMD EPYC).", "r²SCAN single point with band energies, 9 runs (10 atoms, 256 k-points): from 14 s (bands at 126 k-points) to 37 s (bands at 896 k-points) on 16 vCPUs (AMD EPYC), summing to 4.3 min.", "BoltzTraP2, band interpolation and Boltzmann transport, 5 runs (10 atoms, 7 bands): from 5 s (50 irreducible k-points) to 21 s (1,792 irreducible k-points) on 4 vCPUs (AMD EPYC), summing to 44 s.", "Together these used 74 vCPU-minutes."]}}